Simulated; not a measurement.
{"property": "nucleation of a metal on a surface: a small cluster, flat against heaped", "metal": "Mg", "atoms": 5, "substrate": "bare TiN(100)", "series": ["Mg clusters on bare TiN(100), by the number of atoms", "Clusters of 5 atoms on bare TiN(100), by the metal", "Clusters of 5 Mg atoms, by the substrate"], "slab": "The slab was cut from the bulk crystal, with 4 atomic layers. The lowest 2 are held at the bulk's places. Its cell has 104 atoms. ", "method": "Plane-wave PAW DFT, with a dipole correction, a 3×3 k-mesh and 0.15 eV of Gaussian smearing, from which the energies are extrapolated to none. r²SCAN+rVV10 (cutoff 510 eV) chose the structures. RPBE (510 eV) and PBEsol (510 eV) relaxed those again wherever they give a value, with no wider search. All are on r²SCAN+rVV10's lattice. In the DFT code each final energy had a search for lower electronic states with collinear spins, which doesn't try every magnetic order. There is no spin–orbit, zero-point or thermal term, and no vibrations were calculated. The free atom is in each method's lowest state, which needn't be the real atom's.", "search": "The learned potentials PET-MAD-S v1.6.0 and PET-OMat-S v1.0.0 (with D3) and a third one relaxed 470 random, grown and altered starts, and any that split or came within 4.3 Å of its periodic image was dropped. r²SCAN+rVV10 at 450 eV on a 2×2 k-mesh shifted off Γ began to relax 21 of their low structures, and went on with 6, of which 2 had the full settings. A potential also chose some of the relaxations' steps, but every structure here ends on DFT's own forces (at most 0.06 eV/Å, or 0.08 in the other relaxed methods).", "definitions": "A cluster is heaped if an atom sits on top of others, or stands over 1.2 Å above one and clearly further from the slab, so an upright one counts. Any other is called flat, and can be tilted, puckered or even three-dimensional. Either may be a saddle. One under which a bond of the slab has parted counts apart, as reacted. Reactions, alloying and defects weren't searched for. But for their difference, the energies are of the lower of flat and heaped, and a positive binding is a gain.", "known_errors": "This method missed our own marks against measurements. In r²SCAN+rVV10, dimers' binding on metals had a median error of 47% (0.09 eV; always guessing the measured median gives 34%), too strong in 6 of 14, with the right sign in 10 of 11 changes over 0.1 eV. Lone atoms' binding, nearly all on metals, had a median error of 26% (0.53 eV; always guessing the measured median gives 15%), too strong in 21 of 26, with the right sign in 48 of 62 changes over 0.1 eV. Whether the flat cluster of six is the lower gave the observed wetting in 50 of 59 pairs, and wrongly said 'wets' in 9 and 'does not wet' in 0, while guessing that metals alone are wetted gets 50. No nitride, silica or passivated face was among these. A search of twice the effort from another seed, on 25 random pairs of this sort, ended over 0.1 eV lower for 8 of 129 structures and as much higher for 1 (by at most 1.2 eV, or 11% of that one's binding against free atoms). It found 6 forms that the first hadn't, and missed 3. With a denser mesh (and a metal one layer thicker) or a wider sheet, the binding per atom of 12 clusters of four against free atoms moved by at most 0.09 eV (2%). Heaped less flat moved by at most 0.11 eV (10% of its mean size), but for one case whose new search missed the lowest heap, by 2.0 eV.", "doubts": ["Some of these results are doubtful; see the notes after them."], "energies_eV": {"heaped less flat, for the whole cluster (positive if flat is lower)": {"r²SCAN+rVV10": 0.45, "RPBE": 0.08, "PBEsol": 0.35}, "binding per atom, against lone adatoms": {"r²SCAN+rVV10": 0.63, "RPBE": 0.54, "PBEsol": 0.62}, "binding of the last atom, against a lone adatom": {"r²SCAN+rVV10": 0.64, "RPBE": 0.56, "PBEsol": 0.63}, "energy per atom over the bulk metal": {"r²SCAN+rVV10": 0.36, "RPBE": 0.55, "PBEsol": 0.38}, "binding per atom, against free atoms": {"r²SCAN+rVV10": 1.46, "RPBE": 0.78, "PBEsol": 1.34}, "binding against two clusters, of 3 and 2 atoms": {"r²SCAN+rVV10": 1.17, "RPBE": 1.07, "PBEsol": 1.19}}, "agreement_on_the_sign": {"heaped less flat, for the whole cluster (positive if flat is lower)": "all 3 methods agree", "binding per atom, against lone adatoms": "all 3 methods agree"}, "changes_of_form": ["Of the flat structures that r²SCAN+rVV10 followed, 3 came too near its periodic image. So the one that is given may be barely stable, or a saddle."], "structures_in_r²SCAN+rVV10": {"surface_cell_ang": [[10.77, 0.0], [0.0, 10.77]], "flat": {"shape": "planar", "raised_atoms": 0, "distances_between_neighbours_ang": [2.95, 2.98, 2.98, 2.98, 3.05], "each_atom's_nearest_in_the_slab_ang": ["N 2.14", "N 2.17", "N 2.14", "N 2.15", "N 2.16"], "heights_over_the_clean_slab's_highest_atom_but_H_ang": [2.14, 2.13, 2.13, 2.13, 2.14], "largest_move_of_a_slab_atom_but_H_ang": 0.1, "atoms'_Hirshfeld_moments_muB": [0.2, 0.0, 0.1, 0.1, 0.0], "moment_of_the_cell_muB": 0.8, "work_function_eV": 3.63, "binding_within_the_cluster_lifted_off_and_frozen_eV": 0.91, "binding_of_that_frozen_cluster_to_the_slab_eV": 6.37, "distance_to_its_periodic_image_ang": 5.9, "atoms_from_its_middle_ang": ["Mg 2.29 -2.97 0.00", "Mg -0.20 -1.39 0.00", "Mg 1.48 1.15 0.00", "Mg -2.61 0.36 0.00", "Mg -0.97 2.85 0.00"], "nearest_slab_atoms_ang": ["N 2.35 -2.96 -2.13", "N 1.53 1.17 -2.14", "N -2.63 0.34 -2.15", "N -0.97 2.83 -2.16", "N -0.14 -1.33 -2.17", "Ti -2.25 -1.78 -2.22", "Ti 0.25 -3.43 -2.24", "Ti -3.08 2.44 -2.20", "Ti -0.55 0.74 -2.26", "Ti 1.97 -0.89 -2.24", "Ti 1.13 3.28 -2.21", "Ti -1.39 4.93 -2.26", "Ti 2.78 -5.06 -2.25", "Ti -4.73 -0.08 -2.26", "Ti 3.63 1.61 -2.27", "Ti 4.46 -2.57 -2.26"]}, "heaped": {"shape": "three-dimensional", "raised_atoms": 1, "distances_between_neighbours_ang": [2.94, 2.94, 2.94, 2.94, 3.08, 3.08, 3.08, 3.08], "each_atom's_nearest_in_the_slab_ang": ["N 2.16", "N 2.16", "N 2.16", "N 2.16", "Ti 4.52"], "heights_over_the_clean_slab's_highest_atom_but_H_ang": [2.15, 2.15, 2.15, 2.15, 4.42], "largest_move_of_a_slab_atom_but_H_ang": 0.09, "atoms'_Hirshfeld_moments_muB": [-0.1, 0.1, 0.1, -0.1, 0.0], "moment_of_the_cell_muB": 0.0, "work_function_eV": 3.68, "binding_within_the_cluster_lifted_off_and_frozen_eV": 1.71, "binding_of_that_frozen_cluster_to_the_slab_eV": 5.12, "distance_to_its_periodic_image_ang": 6.7, "atoms_from_its_middle_ang": ["Mg 2.04 0.41 -0.45", "Mg 0.41 -2.04 -0.45", "Mg -0.41 2.04 -0.45", "Mg -2.04 -0.41 -0.45", "Mg 0.00 0.00 1.82"], "nearest_slab_atoms_ang": ["N -2.09 -0.42 -2.61", "N 2.09 0.42 -2.61", "N -0.42 2.09 -2.61", "N 0.42 -2.09 -2.61", "Ti 0.00 0.00 -2.70", "Ti 2.53 -1.69 -2.68", "Ti -1.69 -2.53 -2.68", "Ti 1.69 2.53 -2.68", "Ti -2.53 1.69 -2.68", "Ti -0.84 4.18 -2.74", "Ti 0.84 -4.18 -2.74", "Ti -4.18 -0.84 -2.74", "Ti 4.18 0.84 -2.74"]}}, "lone_adatom": {"binding_against_the_free_atom_eV": {"r²SCAN+rVV10": 0.83, "RPBE": 0.24, "PBEsol": 0.72}, "in_r²SCAN+rVV10": {"each_atom's_nearest_in_the_slab_ang": ["N 2.16"], "heights_over_the_clean_slab's_highest_atom_but_H_ang": [2.17], "largest_move_of_a_slab_atom_but_H_ang": 0.07, "bader_charge_e": 0.4, "atoms'_Hirshfeld_moments_muB": [0.0], "moment_of_the_cell_muB": 0.0, "work_function_eV": 3.38}}, "free_atom's_unpaired_electrons": {"r²SCAN+rVV10": 0.0, "RPBE": 0.0, "PBEsol": 0.0}, "bulk_metal_cohesive_energy_eV": {"r²SCAN+rVV10": 1.82, "RPBE": 1.33, "PBEsol": 1.72}, "clean_slab_in_r²SCAN+rVV10": {"work_function_eV": 2.77}, "other_runs": "Those of the lone adatom, the clean slab and the other references are in this pair's record of two atoms, and each smaller cluster's in its own.", "notes_on_the_results": {"doubts": ["With 4 and 5 Mg a learned potential gave a lower structure that came too near its periodic image, such as an endless chain, so a larger cell may hold a lower and longer shape."]}, "run_times": ["relaxations with a learned potential, and not DFT, 5 runs (109 atoms): 1 to 17 s each on one shared H100.", "search for a cluster's structures on the learned potential PET-MAD-S v1.6.0 (109 atoms): 327 s on 8 vCPUs (Intel Xeon).", "search for a cluster's structures on the learned potential PET-OMat-S v1.0.0 (109 atoms): 264 s on 8 vCPUs (Intel Xeon).", "r²SCAN+rVV10 points of a first look at a cluster, in the DFT code, 4 runs (109 atoms): 11 to 19 s each on one H100.", "r²SCAN+rVV10 points of a first look at a cluster (first steps chosen on PET-OMat-S v1.0.0, corrected to them), in the DFT code, 12 runs (109 atoms): 16 to 55 s each on one H100.", "r²SCAN+rVV10 points of a first look at a cluster (first steps chosen on PET-MAD-S v1.6.0, corrected to them), in the DFT code, 5 runs (109 atoms): 18 to 29 s each on one H100.", "r²SCAN+rVV10 points that relax a cluster (first steps chosen on PET-OMat-S v1.0.0, corrected to them), in the DFT code, 4 runs (109 atoms): 26 to 38 s each on one H100.", "r²SCAN+rVV10 points that relax a cluster, with the search for lower states (first steps chosen on PET-MAD-S v1.6.0, corrected to them), in the DFT code, 2 runs (109 atoms): 94 to 149 s each on one H100.", "RPBE points that relax a cluster, with the search for lower states (first steps chosen on PET-MAD-S v1.6.0, corrected to them), in the DFT code, 2 runs (109 atoms): 35 to 43 s each on one H100.", "PBEsol points that relax a cluster, with the search for lower states (first steps chosen on PET-MAD-S v1.6.0, corrected to them), in the DFT code, 2 runs (109 atoms): 43 to 83 s each on one H100.", "r²SCAN+rVV10 single points of a cluster lifted off its slab, with the search for lower states, in the DFT code, 2 runs (5 atoms): 11 to 15 s each on one H100."]}